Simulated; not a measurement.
{"formula": "Mn5S8", "space_group": "C2/m", "property": "magnetic ground state among collinear orders", "method": {"name": "r²SCAN", "program": "dft", "known_error": "On metals of V to Ni other than oxides and halides in our tests, it told rightly whether a magnet has a net moment or is an antiferromagnet in 82 of 96, made strong magnets' net moments 14% too large on average, and gave moments to 13 of 22 that have no magnetic order. Its competing phases and elements may have used any of our builds. Put on one zero, their energies agreed within 0.13 meV per atom in nine of ten, but about one magnetic run in fifty ended in another state."}, "notes": ["The moments are spins alone, and a site's is that within a sphere whose radius is about 0.4 of its atom's shortest bond.", "A label such as Mn1 counts that element's sites, in the structure's order.", "The polarisation is averaged over about 0.1 eV.", "Without a U, r²SCAN can turn an insulating sulfide or selenide with moments into a metal, as r²SCAN did GaV₄S₈ in our tests, though most such metals had no gap in HSE06 either.", "r²SCAN can give a metal moments that are too large, or that the real one lacks, and can choose the wrong order.", "r²SCAN's large moments on Mn made several metals' volumes over 5% too large in our tests."], "caution": "Some of these results are doubtful; see the notes after them.", "values": {"magnetic_order": "ferrimagnetic", "kind_of_order_is_decided_in_this_method": false, "net_moment_μB_per_formula_unit": 9.0, "magnetisation_T": 0.44, "site_moments_μB": {"Mn1": -4.07, "Mn2": 3.42, "Mn3": 3.22, "S1": -0.07, "S2": -0.14, "S3": -0.09}, "spin_polarisation_at_fermi_level_percent": 100, "whole_band_gap_of_the_insulating_spin_eV": 0.5, "list_of_orders": [{"order": "parallel spins", "energy_meV_per_magnetic_atom": 0}, {"order": "spins opposed in half of the Mn1–Mn3 pairs at 3.05 Å, none of the Mn2–Mn2 pairs at 3.30 Å, half of the Mn2–Mn3 pairs at 3.38 Å and none of the Mn1–Mn2 pairs at 4.52 Å", "energy_meV_per_magnetic_atom": 9.0}, {"order": "the ground state's order (spins opposed in all of the Mn1–Mn3 pairs at 3.05 Å, none of the Mn2–Mn2 pairs at 3.30 Å, none of the Mn2–Mn3 pairs at 3.38 Å and all of the Mn1–Mn2 pairs at 4.52 Å)", "energy_meV_per_magnetic_atom": 11.4}]}, "structure": {"cell": {"a": 11.67, "b": 6.833, "c": 8.231, "beta": 133.47}, "sites": [["Mn", "2a", 0, 0, 0], ["Mn", "4h", 0, 0.2577, 0.5], ["Mn", "4i", 0.2613, 0, 0.008], ["S", "4i", 0.0192, 0, 0.3225], ["S", "4i", 0.4707, 0, 0.6709], ["S", "8j", 0.2155, 0.2463, 0.1658]], "relaxed_in": "r²SCAN", "starting_structure": "a guess, made by putting other elements into another crystal's structure, and relaxing or resizing it with learned potentials"}, "ground_state": {"method": "r²SCAN", "program": "dft", "energy_above_hull_meV_per_atom": 36}, "notes_on_the_results": {"notes": ["By their coarse meshes of k-points, the list's energies can be several meV off.", "The magnetic order is undecided, since the lowest states are too close to rank with confidence. One of them has a net moment of 11.5 μB per formula unit, and the values are for another. Spins are opposed in all of the Mn1–Mn3 pairs at 3.01 Å and in none of the Mn2–Mn2 pairs at 3.31 Å.", "This is the lowest state found from 23 collinear starts. The list's distances and energies, per Mn, are from rougher runs with fewer k-points, on the structure relaxed from parallel spins. With the two compared states relaxed and with the full k-points, this state lies 6.4 meV per Mn below parallel spins. The list leaves out further states, from +14.0 up.", "This order ends lower than in the list, after a relaxation that strains the crystal by up to 1.6% and shifts atoms by up to 0.07 Å.", "It is a half-metal, with its gap in the minority spin."]}}